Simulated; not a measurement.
{"series": "The size of Mo on a site of Al in crystals with a gap, at the charge -1", "what_changes": "the host", "about": "These values are gathered from the members' own records, and the series may have further members that aren't given here. A pair of members is compared in the methods that have both. The methods disagree on it if two put it in opposite orders, each by more than any stated margin, and it's otherwise too close to tell if one is within that margin. Signs are counted likewise. A percentage is null where the mean size is within the margin. Agreement between methods doesn't show that they're right.", "quantities": [{"quantity": "the relaxation volume with the Fermi level tied to the valence band's edge, in Å³", "methods_and_checks": ["Plane-wave PAW DFT, from supercells' stresses, with each method on its own lattice. Against measurements, and as a share of their mean size, HSE06 missed the volumes of 12 dopants in Si, Ge, GaAs and diamond by 20% on average, the pressure shifts of 16 levels in Si, Ge, GaAs and InP by 19%, and the traceless dipoles of 6 defects in Si and diamond by 26%, with every clear sign right. Most of those levels' shifts are largely the band's own. No other host was checked, and so no oxide or nitride."], "members": [{"member": "wurtzite AlN", "HSE06": 9.2, "DD-r²SCAN": 9.6, "r²SCAN": 9.3}, {"member": "α-Al2O3", "HSE06": 10.9, "DD-r²SCAN": 11.0, "r²SCAN": 11.0}], "agreement": {"margin": 0.7, "all methods": {"on_each_member's_sign": {"agree": 2, "disagree": 0}, "on_each_pair's_order": {"agree": 1, "disagree": 0}}, "DD-r²SCAN against HSE06": {"on_each_member's_sign": {"agree": 2, "disagree": 0}, "on_each_pair's_order": {"agree": 1, "disagree": 0}, "mean_difference": 0.25, "mean_absolute_difference_as_percent_of_the_mean_size": 2.5, "mean_absolute_difference_in_changes_between_members_as_percent_of_their_mean_size": 17.6}, "r²SCAN against HSE06": {"on_each_member's_sign": {"agree": 2, "disagree": 0}, "on_each_pair's_order": {"agree": 1, "disagree": 0}, "mean_difference": 0.1, "mean_absolute_difference_as_percent_of_the_mean_size": 1.0, "mean_absolute_difference_in_changes_between_members_as_percent_of_their_mean_size": 0.0}}}]}